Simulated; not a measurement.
{"formula": "SrEuCmNbO6", "space_group": "P-1", "property": "a calculation that gave no result", "of": {"calculation": "a Mössbauer calculation", "settings": {"element": "Eu"}}, "method": {"name": "a Mössbauer calculation, for the crystal as relaxed in r²SCAN", "program": "dft"}, "notes": ["The remaining notes are on the crystal's structure and ground state.", "One compound that might be among its lowest competing phases, Eu₅Cm₁₁O₂₄ (structure by analogy, space group P1, with 40 atoms in its primitive cell), went uncalculated, so the energy above the hull may be too low.", "Nearly all the compounds of Cm from which the hull is built are copies of like elements' compounds, so a missing competing phase is likelier than usual.", "r²SCAN can make the volume of a compound of divalent Eu 5% too small.", "r²SCAN puts europium's filled 4f states too high, so the real gap may be much wider than r²SCAN's.", "r²SCAN can choose the wrong magnetic order, or give one to a crystal that really has none."], "caution": "The crystal's structure or ground state is in some doubt; see the notes after the results.", "structure": {"cell": {"a": 5.827, "b": 5.983, "c": 8.314, "alpha": 90.2, "beta": 90.37, "gamma": 89.98}, "sites": [["Sr", "2i", 0.0114, 0.5471, 0.7512], ["Eu", "2i", 0.484, 0.0505, 0.7502], ["Cm", "1a", 0, 0, 0], ["Cm", "1h", 0.5, 0.5, 0.5], ["Nb", "1b", 0, 0, 0.5], ["Nb", "1e", 0.5, 0.5, 0], ["O", "2i", 0.1044, 0.0318, 0.2707], ["O", "2i", 0.1841, 0.2741, 0.5565], ["O", "2i", 0.2228, 0.313, 0.9523], ["O", "2i", 0.2752, 0.8123, 0.5528], ["O", "2i", 0.3195, 0.778, 0.9427], ["O", "2i", 0.4042, 0.5391, 0.2298]], "relaxed_in": "r²SCAN", "starting_structure": "a guess, made by putting other elements into another crystal's structure, with its cell estimated from like compounds, by learned potentials and a fit to DFT's volumes"}, "ground_state": {"method": "r²SCAN", "program": "dft", "energy_above_hull_meV_per_atom": 10, "magnetic_order": "ferrimagnetic", "kind_of_order_is_decided_in_this_method": false}, "notes_on_the_results": {"notes": ["The electrons settled in another state when they were calculated again.", "The remaining notes are on the crystal's structure and ground state.", "The magnetic order is undecided, since the lowest states are too close to rank with confidence."]}, "run_times": {"this_calculation": ["r²SCAN single point with electric field gradients, 4 runs (20 atoms, 64 k-points, spin-polarised): 2.1 to 25 min each on 16 vCPUs, summing to 41 min."]}}